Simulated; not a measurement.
{"material": "Pnnm FeAs₂(010) on P4/nmm SrTiN₂(001)", "family": "junctions of semiconductors and insulators", "design": {"substrate": "SrTiN2", "film": "FeAs2", "fit": 1}, "method": "One abrupt interface between two stoichiometric slabs in vacuum, at 0 K, with the film strained to the substrate. Indices are on the axes of each space group's standard setting. Each crystal was relaxed beforehand in r²SCAN+rVV10 in VASP. The learned potential PET-MAD ranked its faces and endings, and with D3 chose the arrangement, and but for magnetic metals and some other magnets set the film's thinning and inner displacements and each slab's far face, which DFT holds as they are. r²SCAN+rVV10 in our DFT code (PAW, 480 eV, dipole correction) relaxed up to 6 Å on each side of the interface, and the same atoms of each slab alone, for up to three pairs of endings. The values are those of the pair with the highest work of separation less the cost of its two cuts, which is the potential's less what the bare slabs gain in DFT. Band edges are those of the unstrained bulk crystals in HSE06, plus any spin–orbit shift from r²SCAN in VASP, lined up by the atoms' potentials in each slab's middle, and followed to the interface along any field there.", "check_against_measurements": {"summary": "The valence offsets were compared with published measurements on 103 pairs, whatever face was measured, and the conduction offsets on 40, many of them derived from measured gaps. They were 0.91 and 0.93 eV off (root mean square). Half of the valence offsets were within 0.38 eV, but 19 missed by over 1 eV, and the worst by 3.9 eV. Sorted afterwards, those with a face that is said to be made neutral by a partly filled plane, or with a warning of a field, did no better than predicting no change, and those with a gap of over 6 eV were about 1.2 eV off. The work and the dipole are unchecked. About a fifth of the library was added after this comparison: most of its magnets, ordered alloys and semimetals, every crystal of over 24 atoms, and those with Pr, Nd or a noble gas.", "properties": {"valence offset": {"bar": "missed, with a mean error in a change of 0.92 eV, against a bar of 0.35 and 1.76 for predicting no change", "least_change_taken_as_resolved": "0.95 eV"}, "conduction offset": {"bar": "missed, with a mean error in a change of 0.70 eV, against a bar of 0.35 and 1.42 for predicting no change", "least_change_taken_as_resolved": "0.95 eV"}}}, "warnings": ["FeAs₂ is taken to have no magnetic order, and so has no spin here, whether or not r²SCAN would give it a moment.", "Nothing tests how far the two crystals would react in time, or whether this interface could be grown. Other faces, endings or oxygen contents can give very different values."], "caution": "Some of these results are doubtful; see the notes after them.", "substrate": {"formula": "SrTiN2", "space_group": "P4/nmm", "lattice_lengths_A": [3.877, 3.877, 7.692], "face": "(001)", "cells_in_the_ending": 1, "outer_planes_before_relaxing": "SrN, Ti at 1.9 Å, N₂ at 2.6 Å", "on_the_relaxed_bare_face": "each element's outermost atom lies at a depth of 0.0 Å for Sr, 0.1 Å for N and 1.9 Å for Ti", "hse06_gap_eV": 1.92, "r2scan_rvv10_gap_without_spin_orbit_coupling_eV": 1.15, "spin_orbit_coupling_included": true, "bare_ionisation_energy_eV": 3.21, "bare_electron_affinity_eV": 1.29}, "film": {"formula": "FeAs2", "space_group": "Pnnm", "lattice_lengths_A": [5.241, 5.952, 2.864], "face": "(010)", "cells_in_the_ending": 1, "outer_planes_before_relaxing": "As, Fe at 0.8 Å, As at 1.6 Å, As at 3.0 Å", "on_the_relaxed_bare_face": "each element's outermost atom lies at a depth of 0.0 Å for As and 1.0 Å for Fe", "note": "The lattice lengths are the unstrained crystal's, and the bare levels the strained film's.", "hse06_gap_eV": 1.32, "r2scan_rvv10_gap_without_spin_orbit_coupling_eV": 0.52, "spin_orbit_coupling_included": true, "bare_ionisation_energy_eV": 5.9, "bare_electron_affinity_eV": 4.58}, "fit": "2 cells of FeAs₂(010) on 2 of SrTiN₂(001), with [001] along [110], in 30.1 Å² and 96 atoms; the film is strained by +4.6% and −4.3% in the plane and −0.1% along its normal", "values": {"valence_offset_eV": -0.54, "conduction_offset_eV": -1.13, "work_of_separation_J_per_m2": 0.69, "shortest_distance_across_A": 3.35, "interface_dipole_eV": 2.16, "alignment": "staggered (type II), with the lower conduction edge in FeAs₂ and the higher valence edge in SrTiN₂"}, "standard_errors": {"valence_offset_eV": 0.2, "conduction_offset_eV": 0.2, "interface_dipole_eV": 0.2}, "definitions": {"valence_offset_eV": "The film's valence edge less the substrate's.", "conduction_offset_eV": "The film's conduction edge less the substrate's.", "work_of_separation_J_per_m2": "The energy to part the interface into two relaxed slabs, with the film still strained.", "shortest_distance_across_A": "The shortest distance between an atom of the substrate and one of the film.", "interface_dipole_eV": "How far joining raises the film's levels against the substrate's, from where a common vacuum level puts them.", "standard_errors": "Rough allowances for tied endings, a field in a slab, charge in r²SCAN's bands or a semimetal's gap on the k-mesh. They aren't statistical, and leave out the method's own error."}, "search": ["the learned potential PET-MAD, with D3's dispersion, relaxed 32 placings, and has a work of separation of 0.93 J/m² for this one", "SrTiN₂ ends, before relaxing and in one cell of its face, in SrN, Ti at 1.9 Å, N₂ at 2.6 Å", "FeAs₂ ends, before relaxing and in one cell of its face, in As, Fe at 0.8 Å, As at 1.6 Å, As at 3.0 Å"], "other_endings": [], "bonding": "shortest distance across 3.35 Å (As–Sr, the film's atom first); contacts within 1.17 times their covalent radii and 0.7 Å of both atoms' shortest: As–Sr 13.3 per nm² at 3.35–3.42 Å", "structure": {"cell_A": [[3.877, 3.877, 0.0], [-3.877, 3.877, 0.0], [0.0, 0.0, 60.48]], "symbols": "Sr N Ti N N Ti N Sr Sr N Ti N N Ti N Sr Sr N Ti N N Ti N Sr Sr N Ti N N Ti N Sr Sr N Ti N N Ti N Sr Sr N Ti N N Ti N Sr As Fe As As Fe As As Fe As As Fe As As Fe As As Fe As As Fe As As Fe As As Fe As As Fe As As Fe As As Fe As As Fe As As Fe As As Fe As As Fe As", "substrate_atoms": 48, "positions_from_the_learned_potential_A": [[0.01, 1.94, 7.24], [-1.93, 3.88, 7.39], [-1.94, 3.88, 9.21], [3.87, 3.88, 9.87], [1.93, 1.94, 9.87], [-0.0, 1.94, 10.53], [0.0, 1.94, 12.35], [-1.94, 3.88, 12.46], [0.0, 1.94, 14.95], [-1.94, 3.88, 15.06], [-1.94, 3.88, 16.89], [0.0, 0.0, 17.55], [1.94, 1.94, 17.55], [0.0, 1.94, 18.22], [0.0, 1.94, 20.05], [-1.94, 3.88, 20.15], [0.0, 1.94, 22.64], [-1.94, 3.88, 22.75], [-1.94, 3.88, 24.58], [0.0, 0.0, 25.18], [1.94, 1.94, 25.17], [0.01, 1.93, 25.89], [0.05, 1.9, 27.67], [-1.92, 3.86, 28.02], [0.01, 5.82, 7.24], [1.94, 3.88, 7.39], [1.94, 3.88, 9.21], [-0.0, 3.88, 9.87], [1.93, 5.82, 9.87], [-0.0, 5.82, 10.53], [-0.0, 5.82, 12.35], [1.94, 3.88, 12.46], [-0.0, 5.82, 14.95], [1.94, 3.88, 15.06], [1.94, 3.88, 16.89], [0.0, 3.88, 17.55], [-1.94, 1.94, 17.55], [-0.0, 5.82, 18.22], [-0.0, 5.82, 20.05], [1.94, 3.88, 20.15], [-0.0, 5.82, 22.64], [1.94, 3.88, 22.75], [1.94, 3.88, 24.59], [-0.0, 3.88, 25.22], [-1.94, 1.94, 25.23], [-0.01, 5.83, 25.89], [-0.04, 5.86, 27.67], [1.92, 3.9, 28.15], [2.76, 3.05, 53.24], [0.63, 3.24, 52.28], [0.32, 5.5, 51.64], [1.28, 2.59, 50.22], [-0.38, 6.19, 49.45], [-0.12, 3.99, 48.64], [2.8, 3.01, 47.31], [0.58, 3.29, 46.5], [0.31, 5.51, 45.68], [1.28, 2.6, 44.33], [-0.39, 6.19, 43.52], [-0.1, 3.98, 42.71], [2.8, 3.01, 41.36], [0.58, 3.29, 40.55], [0.31, 5.51, 39.74], [1.28, 2.6, 38.38], [-0.39, 6.19, 37.57], [-0.1, 3.98, 36.76], [2.79, 3.03, 35.44], [0.59, 3.29, 34.62], [0.31, 5.5, 33.87], [1.28, 2.59, 32.42], [-0.35, 6.16, 31.81], [-0.14, 4.05, 30.83], [0.82, 1.12, 53.24], [2.57, 5.18, 52.28], [-1.62, 3.56, 51.64], [3.22, 4.53, 50.22], [-2.32, 4.25, 49.45], [1.82, 5.93, 48.64], [0.87, 1.07, 47.31], [2.52, 5.23, 46.5], [-1.63, 3.57, 45.68], [3.21, 4.54, 44.33], [-2.33, 4.26, 43.52], [-2.04, 2.04, 42.71], [0.87, 1.07, 41.36], [2.52, 5.23, 40.55], [-1.63, 3.57, 39.74], [3.21, 4.54, 38.38], [-2.33, 4.26, 37.57], [-2.04, 2.04, 36.76], [0.85, 1.09, 35.43], [-1.35, 1.35, 34.62], [-1.63, 3.57, 33.85], [-0.65, 0.66, 32.43], [-2.28, 4.21, 31.77], [1.77, 5.96, 30.83]], "relaxed_positions_A": [[0.01, 1.94, 7.24], [-1.93, 3.88, 7.39], [-1.94, 3.88, 9.21], [3.87, 3.88, 9.87], [1.93, 1.94, 9.87], [-0.0, 1.94, 10.53], [0.0, 1.94, 12.35], [-1.94, 3.88, 12.46], [0.0, 1.94, 14.95], [-1.94, 3.88, 15.06], [-1.94, 3.88, 16.89], [0.0, 0.0, 17.55], [1.94, 1.94, 17.55], [0.0, 1.94, 18.22], [0.0, 1.94, 20.05], [-1.94, 3.88, 20.15], [0.0, 1.94, 22.64], [-1.94, 3.88, 22.75], [-1.94, 3.88, 24.58], [0.0, 0.0, 25.18], [1.94, 1.94, 25.18], [0.01, 1.93, 25.89], [0.04, 1.9, 27.69], [-1.92, 3.86, 27.97], [0.01, 5.82, 7.24], [1.94, 3.88, 7.39], [1.94, 3.88, 9.21], [-0.0, 3.88, 9.87], [1.93, 5.82, 9.87], [-0.0, 5.82, 10.53], [0.0, 5.82, 12.35], [1.94, 3.88, 12.46], [0.0, 5.82, 14.95], [1.94, 3.88, 15.06], [1.94, 3.88, 16.89], [0.0, 3.88, 17.55], [-1.94, 1.94, 17.55], [0.0, 5.82, 18.22], [0.0, 5.82, 20.05], [1.94, 3.88, 20.15], [0.0, 5.82, 22.64], [1.94, 3.88, 22.75], [1.94, 3.88, 24.58], [-0.0, 3.88, 25.23], [-1.94, 1.94, 25.23], [-0.01, 5.83, 25.89], [-0.04, 5.86, 27.69], [1.91, 3.9, 28.07], [2.77, 3.04, 53.27], [0.64, 3.23, 52.31], [0.33, 5.49, 51.67], [1.29, 2.58, 50.24], [-0.37, 6.18, 49.47], [-0.1, 3.98, 48.66], [2.82, 3.0, 47.34], [0.6, 3.28, 46.52], [0.32, 5.5, 45.71], [1.29, 2.59, 44.36], [-0.37, 6.19, 43.55], [-0.09, 3.97, 42.74], [2.82, 3.0, 41.39], [0.6, 3.28, 40.57], [0.32, 5.5, 39.76], [1.29, 2.59, 38.41], [-0.37, 6.19, 37.6], [-0.09, 3.97, 36.79], [2.8, 3.01, 35.45], [0.59, 3.28, 34.63], [0.32, 5.49, 33.86], [1.27, 2.59, 32.44], [-0.35, 6.17, 31.83], [-0.14, 4.06, 30.8], [0.83, 1.11, 53.27], [2.58, 5.17, 52.31], [-1.61, 3.55, 51.67], [3.23, 4.52, 50.24], [-2.31, 4.24, 49.47], [1.83, 5.92, 48.66], [0.88, 1.06, 47.34], [2.53, 5.22, 46.52], [-1.62, 3.56, 45.71], [3.23, 4.53, 44.36], [-2.31, 4.25, 43.55], [-2.03, 2.03, 42.74], [0.88, 1.06, 41.39], [2.53, 5.22, 40.57], [-1.62, 3.56, 39.76], [3.23, 4.53, 38.41], [-2.31, 4.25, 37.6], [-2.03, 2.03, 36.79], [0.87, 1.07, 35.44], [-1.34, 1.34, 34.63], [-1.61, 3.55, 33.84], [-0.65, 0.67, 32.44], [-2.27, 4.21, 31.79], [1.75, 5.96, 30.8]], "largest_force_eV_per_A": 0.023}, "notes_on_the_results": {"warnings": ["Alone, the slab of FeAs₂ has states deep in its gap, as a face that isn't fully reconstructed does. Its bare levels, the dipole and the work may therefore be far from a real surface's, and so may the line-up where the crystals hardly bond.", "In r²SCAN's narrower gaps the two crystals' bands overlap, so charge that passes between them may make the offsets too small."]}, "run_times": ["structure search with the learned potential PET-MAD and D3 (96 atoms): 151 s on 16 vCPUs (AMD EPYC).", "r²SCAN+rVV10 potentials and edges of a bulk crystal in our DFT code, 2 runs (6 to 8 atoms): 11 to 14 s each on 16 vCPUs (AMD EPYC).", "HSE06 band edges of a bulk crystal in our DFT code, 2 runs (6 to 8 atoms): 4 to 8 s each on 16 vCPUs (AMD EPYC).", "r²SCAN+rVV10 relaxation of a slab in our DFT code, 3 runs (48 to 96 atoms): 64 to 596 s each on 16 vCPUs (Intel Xeon).", "r²SCAN+rVV10 single point of a slab in our DFT code, 3 runs (48 to 96 atoms): 30 to 279 s each on 16 vCPUs (Intel Xeon)."]}